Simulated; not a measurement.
{"material": "I4/mmm SnF₄(001) on Pa-3 RuS₂(100)", "family": "junctions of semiconductors and insulators", "design": {"substrate": "RuS2", "film": "SnF4", "fit": 1}, "method": "One abrupt interface between two stoichiometric slabs in vacuum, at 0 K, with the film strained to the substrate. Indices are on the axes of each space group's standard setting. Each crystal was relaxed beforehand in r²SCAN+rVV10 in VASP. The learned potential PET-MAD ranked its faces and endings, and with D3 chose the arrangement, and but for magnetic metals and some other magnets set the film's thinning and inner displacements and each slab's far face, which DFT holds as they are. r²SCAN+rVV10 in our DFT code (PAW, 480 eV, dipole correction) relaxed up to 6 Å on each side of the interface, and the same atoms of each slab alone, for up to three pairs of endings. The values are those of the pair with the highest work of separation less the cost of its two cuts, which is the potential's less what the bare slabs gain in DFT. Band edges are those of the unstrained bulk crystals in HSE06, plus any spin–orbit shift from r²SCAN in VASP, lined up by the atoms' potentials in each slab's middle, and followed to the interface along any field there.", "check_against_measurements": {"summary": "The valence offsets were compared with published measurements on 103 pairs, whatever face was measured, and the conduction offsets on 40, many of them derived from measured gaps. They were 0.91 and 0.93 eV off (root mean square). Half of the valence offsets were within 0.38 eV, but 19 missed by over 1 eV, and the worst by 3.9 eV. Sorted afterwards, those with a face that is said to be made neutral by a partly filled plane, or with a warning of a field, did no better than predicting no change, and those with a gap of over 6 eV were about 1.2 eV off. The work and the dipole are unchecked. About a fifth of the library was added after this comparison: most of its magnets, ordered alloys and semimetals, every crystal of over 24 atoms, and those with Pr, Nd or a noble gas.", "properties": {"valence offset": {"bar": "missed, with a mean error in a change of 0.92 eV, against a bar of 0.35 and 1.76 for predicting no change", "least_change_taken_as_resolved": "0.95 eV"}, "conduction offset": {"bar": "missed, with a mean error in a change of 0.70 eV, against a bar of 0.35 and 1.42 for predicting no change", "least_change_taken_as_resolved": "0.95 eV"}}}, "known_limit": "Our DFT code often warns that a k-mesh, which is shifted off Γ, lacks the crystal's symmetry. For 107 bulk crystals with that warning, the HSE06 gaps were within 0.1 eV of VASP's. Its effect on the slabs is untested.", "warnings": ["Nothing tests how far the two crystals would react in time, or whether this interface could be grown. Other faces, endings or oxygen contents can give very different values."], "caution": "Some of these results are doubtful; see the notes after them.", "substrate": {"formula": "RuS2", "space_group": "Pa-3", "lattice_lengths_A": [5.618, 5.618, 5.618], "face": "(100)", "cells_in_the_ending": 1, "outer_planes_before_relaxing": "S₂, Ru₂ at 0.6 Å, S₂ at 1.3 Å, S₂ at 2.8 Å", "on_the_relaxed_bare_face": "each element's outermost atom lies at a depth of 0.0 Å for S and 0.7 Å for Ru", "hse06_gap_eV": 1.75, "r2scan_rvv10_gap_without_spin_orbit_coupling_eV": 0.89, "spin_orbit_coupling_included": true, "bare_ionisation_energy_eV": 6.11, "bare_electron_affinity_eV": 4.36}, "film": {"formula": "SnF4", "space_group": "I4/mmm", "lattice_lengths_A": [4.065, 4.065, 7.606], "face": "(001)", "cells_in_the_ending": 1, "outer_planes_before_relaxing": "F, SnF₂ at 1.9 Å", "on_the_relaxed_bare_face": "each element's outermost atom lies at a depth of 0.0 Å for F and 1.9 Å for Sn", "note": "The lattice lengths are the unstrained crystal's, and the bare levels the strained film's.", "hse06_gap_eV": 5.54, "r2scan_rvv10_gap_without_spin_orbit_coupling_eV": 4.07, "spin_orbit_coupling_included": true, "bare_ionisation_energy_eV": 12.64, "bare_electron_affinity_eV": 7.1}, "fit": "2 cells of SnF₄(001) on 1 of RuS₂(100), with [1-10] along [010], in 31.6 Å² and 98 atoms; the film is strained by −2.3% and −2.3% in the plane and +0.5% along its normal", "values": {"valence_offset_eV": -4.86, "conduction_offset_eV": -1.06, "work_of_separation_J_per_m2": 0.78, "shortest_distance_across_A": 2.23, "interface_dipole_eV": 1.68, "alignment": "staggered (type II), with the lower conduction edge in SnF₄ and the higher valence edge in RuS₂"}, "standard_errors": {"valence_offset_eV": 0.2, "conduction_offset_eV": 0.2, "interface_dipole_eV": 0.2}, "definitions": {"valence_offset_eV": "The film's valence edge less the substrate's.", "conduction_offset_eV": "The film's conduction edge less the substrate's.", "work_of_separation_J_per_m2": "The energy to part the interface into two relaxed slabs, with the film still strained.", "shortest_distance_across_A": "The shortest distance between an atom of the substrate and one of the film.", "interface_dipole_eV": "How far joining raises the film's levels against the substrate's, from where a common vacuum level puts them.", "standard_errors": "Rough allowances for tied endings, a field in a slab, charge in r²SCAN's bands or a semimetal's gap on the k-mesh. They aren't statistical, and leave out the method's own error."}, "search": ["the learned potential PET-MAD, with D3's dispersion, relaxed 32 placings, and has a work of separation of 0.85 J/m² for this one", "RuS₂ ends, before relaxing and in one cell of its face, in S₂, Ru₂ at 0.6 Å, S₂ at 1.3 Å, S₂ at 2.8 Å", "SnF₄ ends, before relaxing and in one cell of its face, in F, SnF₂ at 1.9 Å"], "other_endings": [], "bonding": "shortest distance across 2.23 Å (F–Ru, the film's atom first); contacts within 1.17 times their covalent radii and 0.7 Å of both atoms' shortest: F–Ru 6.3 per nm² at 2.23 Å", "structure": {"cell_A": [[5.618, 0.0, 0.0], [0.0, 5.618, 0.0], [0.0, 0.0, 56.0]], "symbols": "S S Ru Ru S S S S Ru Ru S S S S Ru Ru S S S S Ru Ru S S S S Ru Ru S S S S Ru Ru S S S S Ru Ru S S S S Ru Ru S S F Sn F F F F Sn F F F F Sn F F F F Sn F F F F Sn F F F F Sn F F F F Sn F F F F Sn F F F F Sn F F F F Sn F F F", "substrate_atoms": 48, "positions_from_the_learned_potential_A": [[3.44, 3.38, 7.22], [4.99, 0.56, 7.21], [5.59, 2.7, 7.92], [2.85, 5.5, 7.92], [2.18, 2.1, 8.42], [0.63, 4.91, 8.42], [3.43, 4.97, 9.99], [5.0, 2.16, 9.99], [5.61, 5.61, 10.63], [2.82, 2.8, 10.63], [2.17, 0.63, 11.27], [0.64, 3.44, 11.27], [3.44, 3.44, 12.81], [4.99, 0.63, 12.81], [0.0, 2.81, 13.44], [2.81, 0.0, 13.44], [2.18, 2.18, 14.07], [0.63, 4.99, 14.07], [3.44, 4.99, 15.62], [4.99, 2.18, 15.62], [0.0, 0.0, 16.25], [2.81, 2.81, 16.25], [2.18, 0.63, 16.88], [0.63, 3.44, 16.88], [3.44, 3.44, 18.43], [4.99, 0.63, 18.43], [0.0, 2.81, 19.06], [2.81, 0.0, 19.06], [2.18, 2.18, 19.69], [0.63, 4.99, 19.69], [3.44, 4.99, 21.24], [4.99, 2.18, 21.24], [0.0, 0.0, 21.87], [2.81, 2.81, 21.87], [2.18, 0.63, 22.5], [0.63, 3.44, 22.5], [3.44, 3.44, 24.04], [4.98, 0.63, 24.04], [0.01, 2.81, 24.68], [2.8, 5.62, 24.67], [2.18, 2.17, 25.31], [0.62, 4.98, 25.31], [3.44, 4.95, 26.88], [4.99, 2.14, 26.88], [0.04, 5.55, 27.39], [2.77, 2.74, 27.39], [2.19, 0.6, 28.05], [0.62, 3.41, 28.05], [2.81, 3.0, 48.79], [2.82, 3.0, 46.91], [4.23, 1.6, 46.92], [1.41, 1.59, 46.93], [2.81, 3.0, 45.01], [2.82, 0.2, 44.89], [2.81, 0.2, 42.99], [1.41, 1.61, 42.99], [4.22, 1.61, 42.99], [2.81, 0.2, 41.08], [2.81, 3.01, 41.07], [2.81, 3.01, 39.17], [4.22, 1.61, 39.16], [1.41, 1.61, 39.16], [2.81, 3.01, 37.26], [2.81, 0.2, 37.25], [2.81, 0.2, 35.34], [1.41, 1.61, 35.34], [4.22, 1.61, 35.34], [2.86, 0.19, 33.42], [2.67, 3.08, 33.36], [2.81, 3.19, 31.48], [3.97, 1.53, 31.48], [1.2, 1.98, 31.13], [3.19, 3.19, 29.56], [0.0, 0.19, 48.79], [0.01, 0.19, 46.91], [1.42, 4.41, 46.92], [4.22, 4.4, 46.93], [0.0, 0.2, 45.01], [0.01, 3.01, 44.89], [0.01, 3.01, 42.99], [4.22, 4.41, 42.99], [1.41, 4.42, 42.99], [0.0, 3.01, 41.08], [0.0, 0.2, 41.07], [0.01, 0.2, 39.17], [1.41, 4.41, 39.16], [4.22, 4.42, 39.16], [0.0, 0.2, 37.26], [0.0, 3.01, 37.25], [0.01, 3.01, 35.34], [4.22, 4.41, 35.34], [1.41, 4.42, 35.34], [5.58, 3.0, 33.42], [0.14, 0.27, 33.36], [5.61, 0.38, 31.48], [1.61, 4.79, 31.13], [4.46, 4.34, 31.48], [5.24, 0.38, 29.56]], "relaxed_positions_A": [[3.44, 3.38, 7.22], [4.99, 0.56, 7.21], [5.59, 2.7, 7.92], [2.85, 5.5, 7.92], [2.18, 2.1, 8.42], [0.63, 4.91, 8.42], [3.43, 4.97, 9.99], [5.0, 2.16, 9.99], [5.61, 5.61, 10.63], [2.82, 2.8, 10.63], [2.17, 0.63, 11.27], [0.64, 3.44, 11.27], [3.44, 3.44, 12.81], [4.99, 0.63, 12.81], [0.0, 2.81, 13.44], [2.81, 0.0, 13.44], [2.18, 2.18, 14.07], [0.63, 4.99, 14.07], [3.44, 4.99, 15.62], [4.99, 2.18, 15.62], [0.0, 0.0, 16.25], [2.81, 2.81, 16.25], [2.18, 0.63, 16.88], [0.63, 3.44, 16.88], [3.44, 3.44, 18.43], [4.99, 0.63, 18.43], [0.0, 2.81, 19.06], [2.81, 0.0, 19.06], [2.18, 2.18, 19.69], [0.63, 4.99, 19.69], [3.44, 4.99, 21.24], [4.99, 2.18, 21.24], [0.0, 0.0, 21.87], [2.81, 2.81, 21.87], [2.18, 0.63, 22.5], [0.63, 3.44, 22.5], [3.44, 3.44, 24.04], [4.98, 0.63, 24.04], [-0.0, 2.8, 24.67], [2.81, 5.61, 24.67], [2.18, 2.17, 25.32], [0.63, 4.98, 25.32], [3.43, 4.94, 26.87], [4.99, 2.13, 26.87], [0.04, 5.53, 27.41], [2.77, 2.72, 27.41], [2.18, 0.6, 28.06], [0.63, 3.41, 28.06], [2.81, 3.01, 48.74], [2.81, 3.01, 46.86], [4.22, 1.61, 46.88], [1.41, 1.61, 46.88], [2.81, 3.02, 44.97], [2.81, 0.21, 44.84], [2.81, 0.22, 42.95], [1.4, 1.62, 42.95], [4.21, 1.62, 42.94], [2.81, 0.21, 41.04], [2.81, 3.02, 41.03], [2.81, 3.02, 39.12], [4.21, 1.62, 39.12], [1.41, 1.62, 39.12], [2.81, 3.02, 37.22], [2.81, 0.21, 37.21], [2.81, 0.22, 35.3], [1.4, 1.62, 35.3], [4.21, 1.62, 35.3], [2.85, 0.21, 33.4], [2.65, 3.1, 33.31], [2.82, 3.2, 31.42], [3.97, 1.55, 31.52], [1.2, 1.99, 31.09], [3.3, 3.21, 29.52], [-0.0, 0.21, 48.74], [0.01, 0.2, 46.86], [1.42, 4.42, 46.88], [4.22, 4.42, 46.88], [-0.0, 0.21, 44.97], [0.0, 3.02, 44.84], [0.0, 3.02, 42.95], [4.21, 4.43, 42.95], [1.41, 4.43, 42.94], [0.0, 3.02, 41.04], [0.0, 0.21, 41.03], [0.0, 0.22, 39.12], [1.4, 4.43, 39.12], [4.21, 4.43, 39.12], [0.0, 0.21, 37.22], [0.0, 3.02, 37.21], [0.0, 3.02, 35.3], [4.21, 4.43, 35.3], [1.41, 4.43, 35.3], [5.58, 3.01, 33.4], [0.16, 0.29, 33.31], [5.61, 0.39, 31.42], [1.61, 4.8, 31.09], [4.46, 4.36, 31.52], [5.13, 0.4, 29.52]], "largest_force_eV_per_A": 0.018}, "notes_on_the_results": {"warnings": ["In the slab of SnF₄, the elements' potentials have shifted from the bulk's by amounts that differ by 0.37 eV, and their mean places its edges.", "In r²SCAN's narrower gaps the two crystals' bands overlap, so charge that passes between them may make the offsets too small."]}, "run_times": ["structure search with the learned potential PET-MAD and D3 (98 atoms): 218 s on 16 vCPUs (AMD EPYC).", "r²SCAN+rVV10 potentials and edges of a bulk crystal in our DFT code, 2 runs (5 to 12 atoms): 5 s each on 16 vCPUs (AMD EPYC).", "HSE06 band edges of a bulk crystal in our DFT code, 2 runs (5 to 12 atoms): 6 to 9 s each on 16 vCPUs (AMD EPYC).", "r²SCAN+rVV10 relaxation of a slab in our DFT code, 3 runs (48 to 98 atoms): 36 to 199 s each on 16 vCPUs (AMD EPYC, Intel Xeon).", "r²SCAN+rVV10 single point of a slab in our DFT code, 3 runs (48 to 98 atoms): 15 to 73 s each on 16 vCPUs (AMD EPYC)."]}